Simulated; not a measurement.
{"series": "A film of wurtzite AlN (0001), 8 cation planes thick, at the polar bulk's lattice, between two like electrodes, polarised upwards, with one N vacancy in the layer of cation plane 6", "what_changes": "both electrodes", "about": "These values are gathered from the members' own records, and the series may have further members that aren't given here. A pair of members is compared in the methods that have both. The methods disagree on it if two put it in opposite orders, each by more than any stated margin, and it's otherwise too close to tell if one is within that margin. Signs are counted likewise. A percentage is null where the mean size is within the margin. Agreement between methods doesn't show that they're right.", "quantities": [{"quantity": "the energy to make the defect, in eV, against half of N₂", "methods_and_checks": ["Each is a shorted, periodic stack at 0 K, relaxed in r²SCAN+rVV10 in VASP from one domain, with interfaces that the learned potential PET-MAD proposed. The other methods are single points on that structure. The electrodes are strained onto the film, by amounts and in cells that can differ between members. An alloy is one ordered arrangement. A stack with an electrode of pure Fe, Co or Ni has collinear spin, and any other has no spin, even if it's magnetic. A defect can trade electrons with the electrodes, and a charged one is then a sheet of charge, which can cost more than a dilute one would. These energies have no measured values to be checked against. Faces of nearly the same energy can have very different barriers, and the search can miss a lower one. Between HfO₂, Hf₀.₅Zr₀.₅O₂ and ZrO₂ on one electrode, beyond the usual shift between those films, 30% of the barriers differed by over 0.25 eV (14% of their mean), and the worst by 2.5 eV, which can reverse the change on switching. So such a difference may come from the face that was found, and not from the film or electrode."], "members": [{"member": "Al(111)", "note": "There is one in 58 Å², and the emptied site is 11.8 Å above the bottom cation plane. Its cell has 58 Å², with an electrode strained by up to 3%. It has doubts on a distorted electrode.", "r²SCAN+rVV10": 5.9, "PBEsol": 5.18, "LDA": 5.69, "RPBE": 4.67}, {"member": "W(110)", "note": "There is one in 42 Å², and the emptied site is 11.8 Å above the bottom cation plane. Its cell has 42 Å², with an electrode strained by up to 2%.", "r²SCAN+rVV10": 5.74, "PBEsol": 5.1, "LDA": 5.58, "RPBE": 4.57}], "agreement": {"margin": 0.05, "all methods": {"on_each_member's_sign": {"agree": 2, "disagree": 0}, "on_each_pair's_order": {"agree": 1, "disagree": 0}}, "PBEsol against r²SCAN+rVV10": {"on_each_member's_sign": {"agree": 2, "disagree": 0}, "on_each_pair's_order": {"agree": 1, "disagree": 0}, "mean_difference": -0.68, "mean_absolute_difference_as_percent_of_the_mean_size": 11.7, "mean_absolute_difference_in_changes_between_members_as_percent_of_their_mean_size": 50.0}, "LDA against r²SCAN+rVV10": {"on_each_member's_sign": {"agree": 2, "disagree": 0}, "on_each_pair's_order": {"agree": 1, "disagree": 0}, "mean_difference": -0.185, "mean_absolute_difference_as_percent_of_the_mean_size": 3.2, "mean_absolute_difference_in_changes_between_members_as_percent_of_their_mean_size": 31.2}, "RPBE against r²SCAN+rVV10": {"on_each_member's_sign": {"agree": 2, "disagree": 0}, "on_each_pair's_order": {"agree": 1, "disagree": 0}, "mean_difference": -1.2, "mean_absolute_difference_as_percent_of_the_mean_size": 20.6, "mean_absolute_difference_in_changes_between_members_as_percent_of_their_mean_size": 37.5}}}]}